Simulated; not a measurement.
{"material": "P6/mmm NbAu₂(11-20) on R-3m SnSb₂Te₄(0001)", "family": "metals on semiconductors and insulators", "design": {"substrate": "SnSb2Te4", "film": "NbAu2", "fit": 1}, "method": "One abrupt interface between two stoichiometric slabs in vacuum, at 0 K, with the film strained to the substrate. Indices are on the axes of each space group's standard setting. Each crystal was relaxed beforehand in r²SCAN+rVV10 in VASP. The learned potential PET-MAD ranked its faces and endings, and with D3 chose the arrangement, and but for magnetic metals and some other magnets set the film's thinning and inner displacements and each slab's far face, which DFT holds as they are. r²SCAN+rVV10 in our DFT code (PAW, 480 eV, dipole correction) relaxed up to 6 Å on each side of the interface, and the same atoms of each slab alone, for up to three pairs of endings. The values are those of the pair with the highest work of separation less the cost of its two cuts, which is the potential's less what the bare slabs gain in DFT. Band edges are those of the unstrained bulk crystals in HSE06, plus any spin–orbit shift from r²SCAN in VASP, lined up by the atoms' potentials in each slab's middle, and followed to the interface along any field there.", "check_against_measurements": {"summary": "The barriers were compared with published measurements on 249 pairs, whatever face was measured and with a pair's two barriers related by its measured gap, and were 0.45 eV off for electrons and 0.53 for holes (root mean square), with the largest misses on wide gaps. Their differences between two substrates under one metal beat predicting none, though for electrons only narrowly without the gaps of over 5 eV, but those between two metals on one substrate didn't: they were 0.44 eV off against 0.38, though 70% of those measured at 0.2 eV or more had the right sign. The works were compared with those of 62 pairs, mostly from liquid drops on ceramics or glass and then raised by 28% (the median by which the solid metals' calculated surface energies exceed their liquids' measured surface tensions), and were 0.76 J/m² too high on average, most of all on nitrides, SiC and diamond, and their differences were worse than predicting none (1.04 against 0.54 J/m²). The dipole is unchecked. Where two metals' barriers were calculated to differ by 0.65 eV or more, the measured difference was typically a third of that, so a ranking of metals is the calculation's, and may not hold in real contacts. The 25 electron barriers that were calculated at 0.6 eV or less, with 1.5 eV or more for holes, were 0.5 eV too low on average. About a fifth of the library was added after this comparison: most of its magnets, ordered alloys and semimetals, every crystal of over 24 atoms, and those with Pr, Nd or a noble gas. Eleven electron barriers with those metals, seven of them Cr's, were then 0.77 eV off, or 0.43 without Cr on BN, which was 2.2 eV too low. Three more were stopped unfinished.", "properties": {"electron barrier": {"bar": "missed, with an error in a change of substrate of 0.63 eV, against a bar of 0.40 and 1.31 for predicting no change", "least_change_taken_as_resolved": "0.65 eV"}, "hole barrier": {"bar": "missed, with an error in a change of substrate of 0.80 eV, against a bar of 0.40 and 1.71 for predicting no change", "least_change_taken_as_resolved": "0.8 eV"}}, "failed": {"a barrier's change between two metals on one substrate": "an error of 0.44 eV, against a bar of 0.40 and 0.38 for predicting no change", "work of separation": "an error in a change of 1.04 J/m², against a bar of 0.45 and 0.54 for predicting no change"}}, "known_limit": "Against measurements of liquid metals on crystals with a gap, this method's works of separation did worse than predicting no change. They are those of ideal, clean faces, and can be many times the measured ones, above all on diamond, SiC and nitrides. Our DFT code often warns that a k-mesh, which is shifted off Γ, lacks the crystal's symmetry. For 107 bulk crystals with that warning, the HSE06 gaps were within 0.1 eV of VASP's. Its effect on the slabs is untested.", "warnings": ["Spin–orbit coupling may close or invert SnSb₂Te₄'s gap, which these edges don't allow for, so they may be out by a few tenths of an eV.", "Nothing tests how far the two crystals would react in time, or whether this interface could be grown. Other faces, endings or oxygen contents can give very different values."], "caution": "Some of these results are doubtful; see the notes after them.", "substrate": {"formula": "SnSb2Te4", "space_group": "R-3m", "lattice_lengths_A": [4.333, 4.333, 42.31], "face": "(0001)", "cells_in_the_ending": 1, "outer_planes_before_relaxing": "Te, Sb at 1.7 Å", "on_the_relaxed_bare_face": "each element's outermost atom lies at a depth of 0.0 Å for Te, 1.7 Å for Sb and 5.5 Å for Sn", "hse06_gap_eV": 0.22, "r2scan_rvv10_gap_without_spin_orbit_coupling_eV": 0.43, "spin_orbit_coupling_included": true, "bare_ionisation_energy_eV": 4.8, "bare_electron_affinity_eV": 4.58}, "film": {"formula": "NbAu2", "space_group": "P6/mmm", "lattice_lengths_A": [4.65, 4.65, 2.733], "face": "(11-20)", "cells_in_the_ending": 1, "outer_planes_before_relaxing": "NbAu₂, NbAu₂ at 2.3 Å", "on_the_relaxed_bare_face": "each element's outermost atom lies at a depth of 0.0 Å for Au and 1.5 Å for Nb", "note": "The lattice lengths are the unstrained crystal's, and the bare levels the strained film's.", "bare_work_function_eV": 5.12}, "fit": "6 cells of NbAu₂(11-20) on 8 of SnSb₂Te₄(0001), with [1-10-1] along [1-210], in 130.1 Å² and 202 atoms; the film is strained by +3.6% and −4.9% in the plane and +0.4% along its normal", "values": {"electron_barrier_eV": -0.04, "hole_barrier_eV": 0.26, "work_of_separation_J_per_m2": 1.27, "shortest_distance_across_A": 2.66, "interface_dipole_eV": 0.57}, "standard_errors": {}, "definitions": {"electron_barrier_eV": "The substrate's conduction edge less the Fermi level.", "hole_barrier_eV": "The Fermi level less the substrate's valence edge.", "work_of_separation_J_per_m2": "The energy to part the interface into two relaxed slabs, with the film still strained.", "shortest_distance_across_A": "The shortest distance between an atom of the substrate and one of the film.", "interface_dipole_eV": "How far joining raises the film's levels against the substrate's, from where a common vacuum level puts them."}, "search": ["the learned potential PET-MAD, with D3's dispersion, relaxed 32 placings, and has a work of separation of 1.33 J/m² for this one", "SnSb₂Te₄ ends, before relaxing and in one cell of its face, in Te, Sb at 1.7 Å", "NbAu₂ ends, before relaxing and in one cell of its face, in NbAu₂, NbAu₂ at 2.3 Å"], "other_endings": [], "bonding": "shortest distance across 2.66 Å (Au–Te, the film's atom first); contacts within 1.17 times their covalent radii and 0.7 Å of both atoms' shortest: Au–Te 8.5 per nm² at 2.66–3.18 Å, Nb–Te 5.4 per nm² at 2.74–3.07 Å, Au–Sb 0.8 per nm² at 2.96 Å", "structure": {"cell_A": [[-8.666, 0.0, 0.0], [4.333, -15.01, 0.0], [0.0, 0.0, 50.4]], "symbols": "Te Sb Te Sn Te Sb Te Te Sb Te Sn Te Sb Te Te Sb Te Sn Te Sb Te Te Sb Te Sn Te Sb Te Te Sb Te Sn Te Sb Te Te Sb Te Sn Te Sb Te Te Sb Te Sn Te Sb Te Te Sb Te Sn Te Sb Te Te Sb Te Sn Te Sb Te Te Sb Te Sn Te Sb Te Te Sb Te Sn Te Sb Te Te Sb Te Sn Te Sb Te Te Sb Te Sn Te Sb Te Te Sb Te Sn Te Sb Te Te Sb Te Sn Te Sb Te Te Sb Te Sn Te Sb Te Nb Au Au Nb Au Au Nb Au Au Nb Au Au Nb Au Au Nb Au Au Nb Au Au Nb Au Au Nb Au Au Nb Au Au Nb Au Au Nb Au Au Nb Au Au Nb Au Au Nb Au Au Nb Au Au Nb Au Au Nb Au Au Nb Au Au Nb Au Au Nb Au Au Nb Au Au Nb Au Au Nb Au Au Nb Au Au Nb Au Au Nb Au Au Nb Au Au Nb Au Au Nb Au Au", "substrate_atoms": 112, "positions_from_the_learned_potential_A": [[0.0, -10.0, 6.59], [-2.16, -11.25, 8.25], [-2.17, -8.75, 10.24], [-0.0, -10.01, 12.11], [-2.17, -11.26, 13.99], [-2.17, -8.76, 15.97], [-0.0, -10.01, 17.62], [-2.17, -11.26, 20.7], [-2.17, -8.76, 22.36], [-0.0, -10.01, 24.33], [-2.17, -11.26, 26.21], [-2.13, -8.63, 28.11], [-0.16, -10.14, 30.15], [-0.15, -7.71, 32.11], [-2.16, -6.25, 6.59], [-4.33, -7.5, 8.25], [-4.33, -5.0, 10.24], [-2.17, -6.25, 12.11], [-4.33, -7.5, 13.99], [-4.33, -5.0, 15.97], [-2.17, -6.25, 17.62], [-4.33, -7.5, 20.7], [-4.33, -5.0, 22.36], [-2.17, -6.25, 24.33], [-4.33, -7.5, 26.21], [-4.41, -5.11, 28.2], [-2.21, -6.32, 30.02], [-2.23, -3.61, 32.06], [-4.33, -2.5, 6.59], [-6.5, -3.75, 8.25], [-6.5, -1.25, 10.24], [-4.33, -2.5, 12.11], [-6.5, -3.75, 13.99], [-6.5, -1.25, 15.97], [-4.33, -2.5, 17.62], [-6.5, -3.75, 20.7], [-6.5, -1.25, 22.36], [-4.33, -2.5, 24.33], [-6.5, -3.75, 26.21], [-6.51, -1.23, 28.26], [-4.43, -2.65, 30.1], [-4.38, -0.18, 31.72], [-4.33, -10.0, 6.59], [2.17, -11.25, 8.25], [2.16, -8.75, 10.24], [-4.33, -10.01, 12.11], [2.17, -11.26, 13.99], [2.17, -8.76, 15.97], [-4.33, -10.01, 17.62], [2.17, -11.26, 20.7], [2.17, -8.76, 22.36], [-4.33, -10.01, 24.33], [2.17, -11.26, 26.21], [2.19, -8.83, 28.19], [-4.26, -10.0, 29.92], [-4.34, -7.48, 31.66], [-6.5, -6.25, 6.59], [0.0, -7.5, 8.25], [-0.0, -5.0, 10.24], [-6.5, -6.25, 12.11], [0.0, -7.5, 13.99], [-0.0, -5.0, 15.97], [-6.5, -6.25, 17.62], [0.0, -7.5, 20.7], [0.0, -5.0, 22.36], [-6.5, -6.25, 24.33], [-0.0, -7.5, 26.21], [-0.01, -4.99, 28.05], [-6.57, -6.24, 30.04], [-6.57, -3.82, 31.82], [0.0, -2.5, 6.59], [-2.16, -3.75, 8.25], [-2.17, -1.25, 10.24], [0.0, -2.5, 12.11], [-2.17, -3.75, 13.99], [-2.17, -1.25, 15.97], [-0.0, -2.5, 17.62], [-2.17, -3.75, 20.7], [-2.17, -1.25, 22.36], [-0.0, -2.5, 24.33], [-2.17, -3.75, 26.21], [-2.19, -1.25, 28.19], [-0.04, -2.58, 30.09], [-8.64, -0.05, 31.7], [2.17, -13.76, 6.59], [0.0, -15.0, 8.25], [-0.0, -12.51, 10.24], [2.17, -13.76, 12.11], [0.0, -15.01, 13.99], [-0.0, -12.51, 15.97], [2.17, -13.76, 17.62], [0.0, -15.01, 20.7], [0.0, -12.51, 22.36], [2.17, -13.76, 24.33], [-4.33, -0.0, 26.21], [0.0, -12.5, 28.15], [2.17, -13.92, 30.07], [2.24, -10.84, 31.67], [-2.16, -13.76, 6.59], [-4.33, -15.0, 8.25], [-4.33, -12.51, 10.24], [-2.17, -13.76, 12.11], [-4.33, -15.01, 13.99], [-4.33, -12.51, 15.97], [-2.17, -13.76, 17.62], [-4.33, -15.01, 20.7], [-4.33, -12.51, 22.36], [-2.17, -13.76, 24.33], [0.0, 0.0, 26.21], [-4.33, -12.53, 28.11], [-2.18, -13.76, 30.01], [-1.84, -11.41, 32.46], [0.71, -14.85, 43.55], [-0.69, -0.28, 43.8], [-2.23, -14.39, 43.81], [-3.99, -13.6, 41.49], [-0.99, -14.0, 41.35], [-1.94, -0.68, 41.35], [0.7, -14.85, 39.06], [-0.61, -0.24, 39.06], [-2.32, -14.43, 39.06], [-3.98, -13.61, 36.82], [-0.86, -13.94, 36.81], [-2.01, -0.68, 36.78], [-0.12, -12.34, 34.53], [-0.77, -0.05, 34.44], [-2.3, -14.28, 34.45], [-2.91, -2.34, 43.55], [0.03, -2.78, 43.8], [-5.84, -1.88, 43.81], [-7.6, -1.09, 41.49], [-4.6, -1.5, 41.35], [-1.22, -3.18, 41.35], [-2.91, -2.34, 39.06], [0.11, -2.75, 39.06], [-5.93, -1.93, 39.06], [-7.63, -1.1, 36.67], [-4.66, -1.49, 36.75], [-1.24, -3.18, 36.77], [0.55, -14.92, 34.49], [0.03, -2.67, 34.39], [-5.92, -1.87, 34.31], [-2.18, -4.84, 43.55], [0.75, -5.28, 43.8], [-5.12, -4.38, 43.81], [-6.88, -3.59, 41.49], [-3.88, -4.0, 41.35], [-0.49, -5.69, 41.35], [-2.18, -4.84, 39.06], [0.83, -5.25, 39.06], [-5.2, -4.43, 39.06], [-6.89, -3.59, 36.66], [-3.89, -3.99, 36.76], [-0.47, -5.68, 36.76], [-2.93, -2.35, 34.56], [0.8, -5.24, 34.33], [-5.09, -4.41, 34.32], [-1.46, -7.34, 43.55], [1.47, -7.79, 43.8], [-4.39, -6.89, 43.81], [-6.16, -6.09, 41.49], [-3.15, -6.5, 41.35], [0.23, -8.19, 41.35], [-1.46, -7.34, 39.06], [1.55, -7.75, 39.06], [-4.48, -6.93, 39.06], [-6.13, -6.1, 36.65], [-3.13, -6.5, 36.78], [0.29, -8.18, 36.75], [-2.16, -4.83, 34.59], [1.68, -7.81, 34.37], [-4.31, -6.97, 34.36], [-0.74, -9.84, 43.55], [2.2, -10.29, 43.8], [-3.67, -9.39, 43.81], [-5.44, -8.59, 41.49], [-2.43, -9.0, 41.35], [0.95, -10.69, 41.35], [-0.74, -9.84, 39.06], [2.28, -10.25, 39.06], [-3.76, -9.43, 39.06], [-5.4, -8.59, 36.65], [-2.36, -8.99, 36.77], [0.84, -10.74, 36.77], [-1.4, -7.31, 34.58], [2.38, -10.45, 34.48], [-3.49, -9.57, 34.33], [-0.02, -12.34, 43.55], [2.92, -12.79, 43.8], [-2.95, -11.89, 43.81], [-4.71, -11.1, 41.49], [-1.71, -11.5, 41.35], [1.67, -13.19, 41.35], [-0.02, -12.35, 39.06], [3.0, -12.75, 39.06], [-3.04, -11.93, 39.06], [-4.72, -11.08, 36.82], [-1.9, -11.55, 36.54], [1.85, -13.13, 36.52], [-0.59, -9.76, 34.49], [2.07, -13.13, 33.07], [-4.11, -12.27, 34.36]], "relaxed_positions_A": [[0.0, -10.0, 6.59], [-2.16, -11.25, 8.25], [-2.17, -8.75, 10.24], [0.0, -10.01, 12.11], [-2.17, -11.26, 13.99], [-2.17, -8.76, 15.97], [0.0, -10.01, 17.62], [-2.17, -11.26, 20.7], [-2.17, -8.76, 22.36], [0.0, -10.01, 24.33], [-2.17, -11.26, 26.21], [-2.13, -8.66, 28.05], [-1.34, -10.65, 30.51], [-0.13, -7.82, 32.29], [-2.16, -6.25, 6.59], [-4.33, -7.5, 8.25], [-4.33, -5.0, 10.24], [-2.17, -6.25, 12.11], [-4.33, -7.5, 13.99], [-4.33, -5.0, 15.97], [-2.17, -6.25, 17.62], [-4.33, -7.5, 20.7], [-4.33, -5.0, 22.36], [-2.17, -6.25, 24.33], [-4.33, -7.5, 26.21], [-4.35, -5.08, 28.25], [-2.24, -6.35, 30.07], [-2.18, -3.6, 32.06], [-4.33, -2.5, 6.59], [-6.5, -3.75, 8.25], [-6.5, -1.25, 10.24], [-4.33, -2.5, 12.11], [-6.5, -3.75, 13.99], [-6.5, -1.25, 15.97], [-4.33, -2.5, 17.62], [-6.5, -3.75, 20.7], [-6.5, -1.25, 22.36], [-4.33, -2.5, 24.33], [-6.5, -3.75, 26.21], [-6.51, -1.28, 28.07], [-4.48, -2.6, 30.21], [-4.44, -0.11, 31.84], [-4.33, -10.0, 6.59], [2.17, -11.25, 8.25], [2.16, -8.75, 10.24], [-4.33, -10.01, 12.11], [2.17, -11.26, 13.99], [2.17, -8.76, 15.97], [-4.33, -10.01, 17.62], [2.17, -11.26, 20.7], [2.17, -8.76, 22.36], [-4.33, -10.01, 24.33], [2.17, -11.26, 26.21], [2.11, -8.74, 28.01], [-4.18, -10.01, 30.03], [-4.32, -7.52, 31.72], [-6.5, -6.25, 6.59], [0.0, -7.5, 8.25], [-0.0, -5.0, 10.24], [-6.5, -6.25, 12.11], [0.0, -7.5, 13.99], [0.0, -5.0, 15.97], [-6.5, -6.25, 17.62], [0.0, -7.5, 20.7], [0.0, -5.0, 22.36], [-6.5, -6.25, 24.33], [0.0, -7.5, 26.21], [0.0, -4.98, 28.09], [-6.51, -6.28, 29.99], [-6.49, -3.87, 31.93], [0.0, -2.5, 6.59], [-2.16, -3.75, 8.25], [-2.17, -1.25, 10.24], [0.0, -2.5, 12.11], [-2.17, -3.75, 13.99], [-2.17, -1.25, 15.97], [0.0, -2.5, 17.62], [-2.17, -3.75, 20.7], [-2.17, -1.25, 22.36], [0.0, -2.5, 24.33], [-2.17, -3.75, 26.21], [-2.14, -1.31, 28.19], [0.0, -2.49, 30.15], [-8.64, 0.04, 31.72], [2.17, -13.76, 6.59], [0.0, -15.0, 8.25], [-0.0, -12.51, 10.24], [2.17, -13.76, 12.11], [0.0, -15.01, 13.99], [0.0, -12.51, 15.97], [2.17, -13.76, 17.62], [0.0, -15.01, 20.7], [0.0, -12.51, 22.36], [2.17, -13.76, 24.33], [-4.33, 0.0, 26.21], [0.04, -12.58, 27.95], [2.15, -13.91, 30.15], [2.21, -10.84, 31.69], [-2.16, -13.76, 6.59], [-4.33, -15.0, 8.25], [-4.33, -12.51, 10.24], [-2.17, -13.76, 12.11], [-4.33, -15.01, 13.99], [-4.33, -12.51, 15.97], [-2.17, -13.76, 17.62], [-4.33, -15.01, 20.7], [-4.33, -12.51, 22.36], [-2.17, -13.76, 24.33], [0.0, 0.0, 26.21], [-4.33, -12.49, 28.07], [-2.06, -13.42, 29.84], [-2.07, -11.51, 33.08], [0.76, -14.81, 43.67], [-0.64, -0.25, 43.93], [-2.17, -14.36, 43.93], [-3.94, -13.56, 41.61], [-0.93, -13.97, 41.47], [-1.88, -0.65, 41.47], [0.76, -14.81, 39.18], [-0.56, -0.21, 39.18], [-2.26, -14.4, 39.18], [-3.94, -13.57, 36.96], [-0.87, -13.94, 36.92], [-1.91, -0.63, 36.84], [0.04, -12.35, 34.76], [-0.77, -0.08, 34.43], [-2.33, -14.21, 34.61], [-2.85, -2.31, 43.67], [0.08, -2.75, 43.93], [-5.78, -1.85, 43.93], [-7.55, -1.06, 41.61], [-4.54, -1.46, 41.47], [-1.16, -3.15, 41.47], [-2.85, -2.31, 39.18], [0.17, -2.71, 39.18], [-5.87, -1.89, 39.18], [-7.57, -1.05, 36.78], [-4.56, -1.47, 36.88], [-1.22, -3.15, 36.9], [0.57, -14.88, 34.61], [0.07, -2.65, 34.52], [-5.91, -1.82, 34.47], [-2.13, -4.81, 43.67], [0.81, -5.25, 43.93], [-5.06, -4.35, 43.93], [-6.82, -3.56, 41.61], [-3.82, -3.96, 41.47], [-0.44, -5.65, 41.47], [-2.13, -4.81, 39.18], [0.89, -5.21, 39.18], [-5.15, -4.39, 39.18], [-6.86, -3.56, 36.8], [-3.87, -3.98, 36.84], [-0.45, -5.64, 36.88], [-2.89, -2.32, 34.64], [0.82, -5.23, 34.47], [-5.12, -4.41, 34.43], [-1.41, -7.31, 43.67], [1.53, -7.75, 43.93], [-4.34, -6.85, 43.93], [-6.1, -6.06, 41.61], [-3.1, -6.47, 41.47], [0.28, -8.15, 41.47], [-1.41, -7.31, 39.18], [1.61, -7.72, 39.18], [-4.43, -6.9, 39.18], [-6.09, -6.06, 36.77], [-3.11, -6.47, 36.87], [0.34, -8.12, 36.85], [-2.13, -4.77, 34.67], [1.73, -7.76, 34.48], [-4.25, -6.96, 34.42], [-0.68, -9.81, 43.67], [2.25, -10.25, 43.93], [-3.62, -9.35, 43.93], [-5.38, -8.56, 41.61], [-2.38, -8.97, 41.47], [1.01, -10.66, 41.47], [-0.68, -9.81, 39.18], [2.33, -10.22, 39.18], [-3.7, -9.4, 39.18], [-5.35, -8.57, 36.77], [-2.29, -8.95, 36.91], [0.98, -10.66, 36.88], [-1.4, -7.26, 34.66], [2.37, -10.42, 34.49], [-3.57, -9.61, 34.61], [0.04, -12.31, 43.67], [2.97, -12.76, 43.93], [-2.89, -11.86, 43.93], [-4.66, -11.06, 41.61], [-1.65, -11.47, 41.47], [1.73, -13.16, 41.47], [0.04, -12.31, 39.18], [3.05, -12.72, 39.18], [-2.98, -11.9, 39.18], [-4.65, -11.06, 36.96], [-1.75, -11.48, 36.76], [1.85, -13.12, 36.75], [-0.54, -9.73, 34.66], [2.02, -13.15, 33.01], [-4.39, -12.37, 34.52]], "largest_force_eV_per_A": 0.032}, "notes_on_the_results": {"warnings": ["A negative barrier's size isn't reliable, since the edges were corrected after the charge had settled, and the k-mesh misses the band's extremum. It means that there is little or no barrier, and that the other is about the gap.", "The joined cell has rearranged, moving an atom of Sb in SnSb₂Te₄ by 1.6 Å and an atom of Au in NbAu₂ by 1.9 Å, and another search could end elsewhere.", "Alone, the slab of NbAu₂ has rearranged, moving an atom of Au by 1.6 Å, much as in the joined cell. Its bare levels are that slab's, and the work is measured against it."]}, "run_times": ["structure search with the learned potential PET-MAD and D3 (202 atoms): 273 s on 16 vCPUs (AMD EPYC).", "r²SCAN+rVV10 potentials and edges of a bulk crystal in our DFT code (7 atoms): 6 s on 16 vCPUs (AMD EPYC).", "HSE06 band edges of a bulk crystal in our DFT code (7 atoms): 11 s on 16 vCPUs (AMD EPYC).", "r²SCAN+rVV10 relaxation of a slab in our DFT code, 3 runs (90 to 202 atoms): 261 to 1,774 s each on 16 vCPUs (AMD EPYC, Intel Xeon).", "r²SCAN+rVV10 single point of a slab in our DFT code (202 atoms): 389 s on 60 vCPUs (AMD EPYC).", "r²SCAN+rVV10 single point of a slab in our DFT code, 2 runs (90 to 112 atoms): 86 to 162 s each on 16 vCPUs (AMD EPYC)."]}